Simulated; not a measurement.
{"property": "segregation of a dopant, solute or vacancy to a planar fault", "host": "AlN", "host_structure": "zinc-blende", "fault": "intrinsic stacking fault on (1 1 1)", "guest": "Cd on a site of Al, at a charge of −1", "series": ["Guests on sites of Al at the intrinsic stacking fault on (1 1 1) in zinc-blende AlN"], "definition": "A segregation energy is that of the cell with the guest at a site, less that with it at the reference, 12.9 Å from the fault's middle. A negative one means that the fault binds the guest. The cell has a uniform background of opposite charge, and no free carriers. The record is for this charge alone, which needn't be the stable one. The fault is polar: in r²SCAN an electron's potential energy steps by +0.516 eV across it, as the height rises towards the cation face. So a negative guest lies 0.516 eV higher anywhere above the fault, until free carriers screen the step. Its energies are shifted to count from the crystal on the other side, with the repeated cell's own field taken out. Every method takes r²SCAN's step, so they agree more than they otherwise would. ", "method": "r²SCAN in VASP 6.6.1, with plane waves and PAW, in a fixed periodic cell of 264 sites, in which the faults lie 28 Å apart and the guest 10.7 Å from its images. The learned potential PET-MAD, which knows no charge, relaxed 24 starts, with the guest or its neighbours pushed off each site. r²SCAN relaxed every atom, from each ideal site, shaken and without symmetry. It took the PAW files N, Al and Cd, and our own optimiser moved the atoms. Any Bader charges are critic2's, on VASP's grid, and any moments are within the PAW spheres. The plane waves had a cutoff of 500 eV, with Gaussian smearing of 0.01 eV, and energies are taken to zero width. The k-mesh was 2×2×1, shifted off Γ. Each final structure was run with and without spin, unless it had closed shells and a gap of over 0.4 eV, and the lower state kept. HSE06 and PBEsol repeated the main sites as single points on r²SCAN's structures, at 500 and 500 eV. The structures were scaled by 1.002 for PBEsol, which brings the pure host to that functional's own volume. HSE06 began from r²SCAN's spin, at the one k-point (¼, ¼, ¼) and with a coarser grid for the orbitals, and its energies add r²SCAN's change from those to its own mesh and grid. There is no spin–orbit coupling, and no vibration or temperature. Neighbours are listed out to 2.31 Å, or to 1.22 times the nearest one's distance if that is more. The clean fault's and the perfect crystal's values are from smaller cells, with their own meshes and cutoffs. VASP's warning BRMIX is harmless where it comes from starting a charged cell with neutral atoms' densities.", "known_errors": "No segregation energy has been checked against a measurement. Wider or longer cells moved ten guests' energies by 0.003 eV (3%) on average, and at most by 0.019. A search with about three times the starts, and harder shakes, changed one of 32 cases drawn at random by over 0.01 eV: an interstitial H, by 0.08. None of those guests had a lone pair. Any checks and tests that are quoted were made in another program, our DFT code, on like cells. On 33 cases in semiconductors, the two programs' segregation energies differed on average by 0.005 eV (2%) in r²SCAN and 0.004 (2%) in HSE06, and at most by 0.04 of 1.5 eV.", "segregation_energy_on_the_site_nearest_the_fault's_middle_eV": {"r2SCAN": 0.471, "HSE06": 0.465, "PBEsol": 0.475}, "agreement": "The methods agree on the sign. They span 0.01, or 2% of their mean size.", "lowest_site_near_the_fault": {"height_ang": -4.71, "segregation_energy_eV": {"r2SCAN": -0.035, "HSE06": -0.036, "PBEsol": -0.022}}, "sites": [{"height_ang": 0.31, "segregation_energy_eV": {"r2SCAN": 0.471, "HSE06": 0.465, "PBEsol": 0.475}, "r2SCAN": {"without_the_guest": {"stacking": "hexagonal", "neighbours_ang": "4 N at 1.887"}, "neighbours_ang": "1 N at 2.158, 3 N at 2.169", "move_off_the_site_ang": 0.03, "bader_charge_e": 0.9, "gap_on_a_mesh_that_misses_the_band_edges_eV": 3.24}}, {"height_ang": -2.19, "segregation_energy_eV": {"r2SCAN": 0.128, "HSE06": 0.126, "PBEsol": 0.136}, "r2SCAN": {"without_the_guest": {"stacking": "hexagonal", "neighbours_ang": "1 N at 1.884, 3 N at 1.890"}, "neighbours_ang": "3 N at 2.162, 1 N at 2.179", "move_off_the_site_ang": 0.0, "bader_charge_e": 0.9, "gap_on_a_mesh_that_misses_the_band_edges_eV": 3.44}}, {"height_ang": 2.81, "segregation_energy_eV": {"r2SCAN": 0.57}, "r2SCAN": {"without_the_guest": {"stacking": "cubic", "neighbours_ang": "3 N at 1.887, 1 N at 1.895"}, "neighbours_ang": "1 N at 2.162, 3 N at 2.170", "move_off_the_site_ang": 0.05, "bader_charge_e": 0.9, "gap_on_a_mesh_that_misses_the_band_edges_eV": 3.1}}, {"height_ang": -4.71, "segregation_energy_eV": {"r2SCAN": -0.035, "HSE06": -0.036, "PBEsol": -0.022}, "r2SCAN": {"without_the_guest": {"stacking": "cubic", "neighbours_ang": "4 N at 1.891"}, "neighbours_ang": "3 N at 2.163, 1 N at 2.185", "move_off_the_site_ang": 0.03, "bader_charge_e": 0.9, "gap_on_a_mesh_that_misses_the_band_edges_eV": 3.49}}, {"height_ang": -12.28, "segregation_energy_eV": {"r2SCAN": 0.001}, "r2SCAN": {"without_the_guest": {"stacking": "cubic", "neighbours_ang": "4 N at 1.891"}, "neighbours_ang": "3 N at 2.163, 1 N at 2.176", "move_off_the_site_ang": 0.01, "bader_charge_e": 0.9, "gap_on_a_mesh_that_misses_the_band_edges_eV": 3.47}}, {"height_ang": 12.9, "role": "the reference", "stands_at_eV": 0.516, "r2SCAN": {"without_the_guest": {"stacking": "cubic", "neighbours_ang": "4 N at 1.891"}, "neighbours_ang": "3 N at 2.163, 1 N at 2.175", "move_off_the_site_ang": 0.01, "bader_charge_e": 0.9, "gap_on_a_mesh_that_misses_the_band_edges_eV": 3.32}}], "clean_fault_r2SCAN": {"energy_mJ_per_m2": -166, "expansion_along_the_normal_ang": -0.045, "volume_for_each_site_ang3": 10.4}, "perfect_crystal_r2SCAN": {"space_group": "F-43m (216)", "unstrained_cell_to_which_the_indices_refer": {"a_ang": 4.368, "b_ang": 4.368, "c_ang": 4.368, "alpha": 90.0, "beta": 90.0, "gamma": 90.0}, "bulk_modulus_at_fixed_shape_and_sites_GPa": 212, "unstrained_gap_on_its_own_denser_mesh_eV": 3.94}, "structures_r2SCAN": {"about": "The atoms are those nearest the guest, in Å from it, with z along the fault's normal.", "cell_ang": [[9.265, -5.349, 0.0], [0.0, 10.698, 0.0], [0.0, 0.0, 27.693]], "at_a_height_of_0.31_ang": ["Cd 0.000 0.000 0.000", "N 0.000 0.000 2.158", "N -1.765 -1.019 -0.744", "N 0.000 2.038 -0.744", "N 1.765 -1.019 -0.743", "Al -1.555 -0.898 2.528", "Al 0.000 1.796 2.528", "Al 1.556 -0.898 2.528", "Al -1.573 -2.691 -0.034", "Al 1.544 2.708 -0.034", "Al 3.117 -0.017 -0.034", "Al 1.573 -2.692 -0.034", "Al -3.118 -0.017 -0.034", "Al -1.544 2.708 -0.034", "Al -1.569 -0.906 -2.555", "Al 0.000 1.812 -2.555", "Al 1.569 -0.906 -2.555", "N 0.000 0.000 -3.164"], "at_the_reference": ["Cd 0.000 0.000 0.000", "N 1.764 1.018 -0.728", "N 0.000 -2.037 -0.728", "N -1.764 1.018 -0.728", "N 0.000 -0.001 2.175", "Al 1.572 2.695 -0.015", "Al 3.120 0.013 -0.015", "Al -1.553 -0.897 2.553", "Al -1.548 -2.709 -0.016", "Al 1.553 -0.897 2.553", "Al 1.549 -2.709 -0.015", "Al -3.120 0.013 -0.015", "Al 0.000 1.793 2.553", "Al -1.571 2.695 -0.015", "Al 0.000 -1.815 -2.550", "Al 1.572 0.907 -2.551", "Al -1.572 0.907 -2.551"]}, "run_times": ["r²SCAN relaxation of the perfect crystal, in VASP (2 atoms): 113 s on 16 vCPUs (Intel Xeon).", "r²SCAN relaxation of a fault, with single points of it and of the perfect crystal, in VASP, 2 runs (22 to 40 atoms): 637 to 1,898 s each on 32 vCPUs (AMD EPYC, Intel Xeon).", "a search of a guest's sites and forms on the learned potential PET-MAD (264 atoms): 254 s on 16 vCPUs (AMD EPYC).", "r²SCAN runs of the wide cell without a guest, in VASP, 2 runs (264 atoms): 1,174 to 8,122 s each on 32 vCPUs (AMD EPYC).", "r²SCAN relaxation and single point of a guest at one site, in VASP, 6 runs (264 atoms): 4,308 to 6,106 s each on 32 vCPUs (AMD EPYC, Intel Xeon).", "HSE06 single points on r²SCAN's structures, in VASP, 4 runs (264 atoms): 3,143 to 3,905 s each on 32 vCPUs (AMD EPYC).", "PBEsol search for the perfect crystal's volume, in VASP (2 atoms): 26 s on 16 vCPUs (AMD EPYC).", "PBEsol single points on r²SCAN's structures, in VASP, 4 runs (264 atoms): 488 to 669 s each on 32 vCPUs (AMD EPYC)."]}